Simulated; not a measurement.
{"property": "structure and energy of a dislocation's core", "host": "InAs", "host_structure": "zinc-blende", "dislocation": "Lomer edge dislocation", "burgers_vector": "1/2⟨110⟩, 4.32 Å long", "line": "⟨110⟩", "glide_plane": "{001}", "form": "In core: another bonding, which relaxed from the start '6/8 ring'; As core: another bonding, which relaxed from the start '6/8 ring', split or spread over 8 Å (rings as seen along the line)", "series": "The Lomer edge dislocation by host and by form, and the dislocations of InAs.", "cell": "A periodic cell of 280 atoms, 8.6 Å long along the line, has two straight dislocations of opposite sign. Each lies 17 Å from the nearest other, and the cell was strained to cancel its mean normal stresses across the line, which leaves shear stresses of up to 0.9 GPa. The two cores are chemically unlike, and can carry opposite charges, which shifts each one's electrostatic potential.", "method": "Plane-wave PAW DFT, at 0 K, with no vibrations or spin–orbit coupling. Every run has a cutoff of 330 eV (the middle of its fade, and below the program's default for many elements), with the DFT code's larger frozen core for As, and Gaussian smearing of 0.01 eV. r²SCAN relaxed the structures, at its own lattice. The values in HSE06 and LAK are single points on those, scaled for LAK to its own volume. Each supercell's energy follows the DFT code's search for lower electronic states, magnetic ones included. Forces are under 0.005 eV/Å on a 1×1×2 k-mesh that is shifted by a quarter step. The final energies and bands are on Γ-centred meshes, of 1×1×6 in r²SCAN and LAK, and 1×1×4 in HSE06.", "search": "Classical potentials, fitted to other crystals of this sort or to this one, relaxed 2848 starts from elasticity, some after heating. DFT relaxed 3 of their low or well-known forms. The learned potential PET-MAD then relaxed 320 random leaps from the lowest, and DFT relaxed 1 of its other forms. Only neutral, stoichiometric cells of this period were tried.", "definition": "Energies are for each Å of one dislocation, as the mean of the two. The excess is over the same atoms in the perfect crystal, and depends on this cell. The core's energy is that less the array's anisotropic elastic energy, such that a lone dipole of width d along x has 2 E_core + 2 K ln(d/b). So it depends on the choice of b as the core's radius. The excess volume is the cell's over the crystal's for the same atoms, at the crystal's length along the line. Forms are compared by the core's energy, with r²SCAN's elastic energies in every method.", "known_errors": "This kind of calculation missed its check against measurements. Only 4 of 11 HSE06 level depths were within a factor of 1.5 (median error 61%), and those of partials in CdTe, ZnSe and GaN, which charge each other in these cells, were 680–850% too deep. r²SCAN matched 9 of 11 imaged forms, no better than guessing, missing AlN's edge and GaN's mixed core. Two spacings in CdTe were 1% and 11% too wide. Energies and bond lengths are unchecked. For the lowest forms of 12 partials and Lomer dislocations, a cell with 1.8 times the atoms changed the core's energy by 0.005 eV/Å (2%) on average, and the array's HSE06 gap by 0.05 eV (5%). Split and metallic cores can change several times as much. In 19 random cases, twice as many leaps from another seed found a lower form twice, by up to 0.015 eV/Å (4%), and once missed the first search's, by 0.07 eV/Å (12%). In 58 tests of r²SCAN, PBEsol and RPBE on small cells, these settings gave forces within 0.5% of those at 600 eV with the default cores.", "doubts": ["Some of these results are doubtful; see the notes after them."], "excess_energy_eV_per_ang": {"r²SCAN": 1.094, "HSE06": 1.119, "LAK": 1.143}, "in_r²SCAN": {"core_energy_eV_per_ang": 0.465, "elastic_energy_eV_per_ang": 0.628, "prefactor_K_eV_per_ang": 0.404, "excess_volume_ang3_per_ang": 3.3, "crystal": {"lattice_ang": {"a": 6.11}, "stiffness_GPa": {"C11": 83, "C12": 45, "C44": 38}}}, "forms": {"energy_over_r²SCAN's_lowest_form_eV_per_ang": {"5/7 ring (rings as seen along the line)": {"r²SCAN": 0.0, "HSE06": 0.0, "LAK": 0.0}}, "caution": "Some of these results are doubtful; see the notes after them.", "notes_on_the_results": {"caution": ["The forms' two cores ended from 21 to 27 Å apart along x. The elastic term makes up for that only roughly: one 60° core of Si differed by 0.06 eV/Å (18%) between 17 and 21 Å."]}}, "Kohn_Sham_levels": {"about": "In eV above the perfect crystal's valence edge, as the potential at the atoms farthest from the cores places it, and at the mesh's k-points. They include the shifts from the array's strain. Where has_gap is false, bands overlap or are partly filled. bands has up to four filled and four empty ones that reach into the gap (in a magnetic cell each is one spin's), each as its lowest and highest level, its filling, and at its end nearest mid-gap its shares within 2.3 bonds of the In core and the As core (where an even spread gives 0.12).", "r²SCAN": {"crystal's_gap": 0.08, "highest_filled_level": 0.22, "lowest_empty_level": 0.29, "has_gap": true}, "HSE06": {"crystal's_gap": 0.36, "highest_filled_level": 0.24, "lowest_empty_level": 0.42, "has_gap": true, "bands": [[-0.07, 0.08, 1.0, 0.55, 0.01], [0.03, 0.18, 1.0, 0.17, 0.07], [0.04, 0.24, 1.0, 0.38, 0.04]]}, "LAK": {"crystal's_gap": 0.26, "lowest_empty_level": 0.36, "has_gap": true}}, "structure_in_r²SCAN": {"about": "z is along the line, and y normal to {001}. The atoms nearest to a core are given as element, x, y and z in Å from its middle, and Löwdin charge in e (less the cell's mean). Atoms count as bonded within 1.2 times the crystal's bond, and like ones that share no unlike neighbour within 1.22 times their covalent radii's sum and 1.4 bonds (1.5 if both lack a neighbour). A core is named after the element of most of its oddly bonded atoms.", "cell_ang": [[21.76, -21.48, -2.16], [21.56, 21.48, 2.16], [0.0, 0.0, 8.64]], "In core": {"period_ang": 4.32, "in_8.64_ang_of_line": {"rings_of_3_4_5_or_7_atoms": {"5": 2, "7": 2}, "atoms_without_their_four_usual_neighbours": {"As bonded to 3 In": 2, "In bonded to 2 As and 1 In": 2, "In bonded to 3 As and 1 In": 2}}, "shortest_and_longest_bonds_ang": {"In–As": [2.57, 2.85], "In–In": [2.94, 2.94]}, "least_and_greatest_bond_angle_deg": [87, 162], "least_and_greatest_Voronoi_volume_percent_over_the_crystal's": [-9.2, 15.5], "electron's_potential_energy_around_it_over_the_far_atoms'_eV": 0.1, "atoms": ["In 0.71 1.46 5.69 0.26", "In 0.75 1.47 1.38 0.26", "In 1.81 -1.08 0.38 0.20", "In 1.81 -1.08 4.70 0.20", "As -2.08 0.48 8.45 -0.34", "As -2.11 0.48 4.14 -0.34", "As 1.38 -2.71 6.81 -0.24", "As 1.38 -2.72 2.49 -0.25", "In -2.95 1.72 1.98 0.24", "In -2.98 1.73 6.30 0.24", "As -0.96 3.39 1.96 -0.26", "As -0.98 3.40 6.27 -0.26", "In -3.80 -1.41 8.63 0.27", "In -3.83 -1.42 4.31 0.27", "As 2.71 3.20 6.44 -0.30", "As 2.73 3.21 2.12 -0.30", "As 4.29 0.07 0.01 -0.28", "As 4.29 0.07 4.33 -0.28", "In -1.00 -4.26 2.30 0.29", "In -1.00 -4.26 6.61 0.29", "As -3.46 -2.97 2.16 -0.27", "As -3.45 -2.98 6.48 -0.27", "In -1.03 4.84 8.45 0.26", "In -1.04 4.85 4.13 0.26", "In 4.71 1.58 6.47 0.26", "In 4.72 1.57 2.15 0.26"]}, "As core": {"period_ang": 8.64, "in_8.64_ang_of_line": {"rings_of_3_4_5_or_7_atoms": {"5": 4, "7": 1}, "atoms_without_their_four_usual_neighbours": {"As bonded to 1 As and 2 In": 1, "As bonded to 1 As and 3 In": 3, "As bonded to 3 In": 2, "In bonded to 3 As": 3}}, "shortest_and_longest_bonds_ang": {"In–As": [2.54, 2.99], "As–As": [2.55, 2.67]}, "least_and_greatest_bond_angle_deg": [80, 155], "least_and_greatest_Voronoi_volume_percent_over_the_crystal's": [-7.1, 19.2], "electron's_potential_energy_around_it_over_the_far_atoms'_eV": -0.07, "atoms": ["As -1.17 -0.30 3.29 -0.14", "In -1.32 0.01 5.93 0.28", "As -1.40 -0.79 8.40 -0.29", "In 2.07 -0.17 2.11 0.29", "As 2.18 -1.03 4.56 -0.25", "As 2.42 -0.79 8.23 -0.16", "In 0.40 -2.58 8.20 0.25", "As -2.54 1.69 2.47 -0.14", "In 0.67 -3.02 4.05 0.29", "As -2.71 2.14 6.56 -0.29", "As 3.16 1.43 6.95 -0.14", "In -2.01 3.30 0.23 0.28", "In -3.17 -2.35 3.95 0.21", "As 3.37 2.05 2.41 -0.27", "As 0.55 -4.14 1.75 -0.26", "In -3.37 -2.53 8.34 0.24", "In -2.23 3.57 4.41 0.25", "In 2.67 3.28 4.66 0.27", "As 0.51 -4.32 6.28 -0.27", "In 2.86 3.39 0.18 0.24", "As 0.38 4.74 0.16 -0.27", "As 0.28 4.78 4.48 -0.26"]}}, "notes_on_the_results": {"doubts": ["In r²SCAN this cell has little or no gap, so its energy and structure may depend on the few k-points along the line, and a hybrid's gap or moments there can be false.", "A core is split or spread over 8 Å, so its parts lie nearer to the other dislocation than its middle does, and its energy depends on this cell more than a compact one's.", "So whatever happens over about 5 Å from a core may owe more to the cell than to a lone dislocation."]}, "run_times": ["r²SCAN relaxations of a clean dipole's atoms and cell, in the DFT code, 3 runs (280 atoms): 52 to 91 s each on one H200.", "r²SCAN single point of a clean dipole, with a search for lower electronic states, in the DFT code (280 atoms): 33 s on one H200.", "HSE06 single point of a clean dipole, with a search for lower electronic states, in the DFT code (280 atoms): 52 s on one H200.", "LAK single point of a clean dipole, with a search for lower electronic states, in the DFT code (280 atoms): 39 s on one H100.", "a search for other forms of the cores, with the learned potential PET-MAD, 2 runs (280 atoms): 369 to 598 s each on 16 vCPUs (AMD EPYC, Intel Xeon).", "r²SCAN single point of the perfect supercell, with a search for lower electronic states, in the DFT code (280 atoms): 30 s on one H200.", "HSE06 single point of the perfect supercell, with a search for lower electronic states, in the DFT code (280 atoms): 39 s on one H200.", "LAK single point of the perfect supercell, with a search for lower electronic states, in the DFT code (280 atoms): 28 s on one H200.", "r²SCAN relaxations of a clean dipole's atoms and cell, in the DFT code (280 atoms): 75 s on one H100."]}